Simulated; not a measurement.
{"formula": "LaYPt4Ge4", "space_group": "P4mm", "property": "plasma frequency and Fermi velocity", "method": {"name": "r²SCAN", "program": "The DFT code and BoltzTraP2 26.3.1", "known_error": "In our tests on 28 metals, its plasma frequencies missed the measured ones by 13% in the median and were mostly too high, most of all in the magnets Fe and FeSn, at 1.7 and 2.6 times the measured."}, "notes": ["BoltzTraP2 interpolated the bands from 276 irreducible k-points. The sums over the Fermi surface are at 300 K, without spin–orbit coupling. The plasma frequency is Drude's, unscreened. All electrons are taken to have one mean free path λ, which isn't calculated. Correlations that make electrons heavier are left out."], "values": {"plasma_frequency_eV": 4.58, "rms_fermi_velocity_1e5_m_per_s": 5.49, "resistivity_times_mean_free_path_1e-16_ohm_m2": 13.7, "lowest_plasma_frequency_eV": 2.39, "highest_plasma_frequency_eV": 5.35, "resistivity_times_mean_free_path_along_best_axis_1e-16_ohm_m2": 10.2, "resistivity_times_mean_free_path_along_worst_axis_1e-16_ohm_m2": 42.7}, "structure": {"cell": {"a": 4.368, "c": 9.935}, "sites": [["La", "1a", 0, 0, 0], ["Y", "1b", 0.5, 0.5, 0.4933], ["Pt", "1a", 0, 0, 0.3701], ["Pt", "1b", 0.5, 0.5, 0.1249], ["Pt", "2c", 0.5, 0, 0.7407], ["Ge", "1a", 0, 0, 0.6139], ["Ge", "1b", 0.5, 0.5, 0.873], ["Ge", "2c", 0.5, 0, 0.2494]], "relaxed_in": "r²SCAN", "starting_structure": "a guess, made by putting other elements into another crystal's structure, and relaxing or resizing it with learned potentials"}, "ground_state": {"method": "r²SCAN", "program": "dft", "energy_above_hull_meV_per_atom": 16, "magnetic_order": "none"}, "notes_on_the_results": {"notes": ["The plasma frequency is 5.35 eV in the ab plane and 2.39 along c, with a root mean square of 4.58. On their own k-mesh, these sums have 0.51 states per eV and atom at the Fermi level.", "The resistivity times λ is 10.2 × 10⁻¹⁶ Ω m² in the ab plane and 42.7 along c, with a harmonic mean of 13.7."]}, "run_times": {"this_property": ["r²SCAN single point with band energies (10 atoms, 256 k-points, bands at 50 k-points): 26 s on 4 vCPUs (AMD EPYC).", "r²SCAN single point with band energies, 4 runs (10 atoms, 256 k-points): from 15 s (bands at 126 k-points) to 31 s (bands at 320 k-points) on 16 vCPUs (AMD EPYC), summing to 1.8 min.", "BoltzTraP2, band interpolation and Boltzmann transport, 3 runs (10 atoms): from 4 s (6 bands, 50 irreducible k-points) to 5 s (7 bands, 276 irreducible k-points) on 4 vCPUs (AMD EPYC), summing to 14 s.", "Together these used 31 vCPU-minutes."]}}